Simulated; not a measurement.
{"series": "Paramagnetic defects on a site of Mg in rock-salt MgO, at the charge +1", "what_changes": "what is there (a small v is a vacancy)", "about": "These values are gathered from the members' own records, and the series may have further members that aren't given here. A pair of members is compared in the methods that have both. The methods disagree on it if two put it in opposite orders, each by more than any stated margin, and it's otherwise too close to tell if one is within that margin. Signs are counted likewise. A percentage is null where the mean size is within the margin. Agreement between methods doesn't show that they're right.", "quantities": [{"quantity": "the principal hyperfine coupling of ²⁵Mg, for the shell and along the axis where it's largest in HSE06, in MHz", "methods_and_checks": ["These are calculated by DFT in VASP, in HSE06, a dielectric-dependent PBE0, r²SCAN and PBEsol, all at HSE06's static structure, with no spin–orbit coupling. Even in the hybrids, a small isotropic part can be off by tens of per cent or more for that reason, as each record's tests on radicals show. Each cell has one k-point. For the same spin density a coupling goes as 1/S. Against measured couplings, HSE06's median error in size was 7% for nuclei other than transition-metal guests' own, which passed our check, and 39% for those, which missed it: d³ and d⁵ ions were too small, and the d⁷ and d⁸ ions of Co, Ni and Cu too large."], "members": [{"member": "Ag_Mg, S = 1", "HSE06": -1.39, "DD-PBE0": -1.34, "r²SCAN": -1.54, "PBEsol": -1.67}, {"member": "Au_Mg, S = 1", "HSE06": -2.07, "DD-PBE0": -1.98, "r²SCAN": -2.23, "PBEsol": -2.42}, {"member": "Cd_Mg, S = 1/2", "HSE06": 1.28, "DD-PBE0": 1.32, "r²SCAN": 1.15, "PBEsol": 1.11}, {"member": "Cr_Mg, S = 3/2", "HSE06": -0.69, "DD-PBE0": -0.65, "r²SCAN": -0.72, "PBEsol": -0.9}, {"member": "Cu_Mg, S = 1", "note": "the PAW file's error in its metal's a is large", "HSE06": -0.74, "DD-PBE0": -0.71, "r²SCAN": -0.83, "PBEsol": -0.96}, {"member": "Ge_Mg, S = 1/2", "note": "never the lowest charge", "HSE06": -5.01, "DD-PBE0": -4.72, "r²SCAN": -5.25, "PBEsol": -6.07}, {"member": "Hf_Mg, S = 1/2", "HSE06": 0.9, "DD-PBE0": 1.01, "r²SCAN": 0.82, "PBEsol": -2.46}, {"member": "Hg_Mg, S = 1/2", "HSE06": -1.71, "DD-PBE0": -1.73, "r²SCAN": -1.8, "PBEsol": -1.82}, {"member": "Li_Mg, S = 1", "note": "its own record has a further note. The energy changes little in HSE06 as the spin is shared otherwise among its atoms, so a real centre may share it otherwise, or show an average.", "HSE06": 2.65, "DD-PBE0": 2.65, "r²SCAN": 1.7, "PBEsol": 1.16}, {"member": "Mn_Mg, S = 2", "HSE06": -0.8, "DD-PBE0": -0.73, "r²SCAN": -0.93, "PBEsol": -1.13}, {"member": "Ni_Mg, S = 1/2", "note": "the PAW file's error in its metal's a is large", "HSE06": -2.58, "DD-PBE0": -2.35, "r²SCAN": -3.02, "PBEsol": -3.61}, {"member": "Os_Mg, S = 1/2", "note": "the PAW file's error in its metal's a is large", "HSE06": -1.72, "DD-PBE0": -1.5, "r²SCAN": -1.96, "PBEsol": -2.77}, {"member": "Pb_Mg, S = 1/2", "HSE06": -4.56, "DD-PBE0": -4.34, "r²SCAN": -4.68, "PBEsol": -5.42}, {"member": "Pd_Mg, S = 1/2", "HSE06": -4.7, "DD-PBE0": -4.4, "r²SCAN": -5.11, "PBEsol": -5.91}, {"member": "Pt_Mg, S = 1/2", "note": "the PAW file's error in its metal's a is large", "HSE06": -6.65, "DD-PBE0": -6.24, "r²SCAN": -7.06, "PBEsol": -8.25}, {"member": "Re_Mg, S = 1", "HSE06": -0.72, "DD-PBE0": -0.62, "r²SCAN": -0.79, "PBEsol": -1.16}, {"member": "Sn_Mg, S = 1/2", "note": "never the lowest charge", "HSE06": -6.14, "DD-PBE0": -5.78, "r²SCAN": -6.38, "PBEsol": -7.38}, {"member": "Tc_Mg, S = 1", "HSE06": -0.84, "DD-PBE0": -0.75, "r²SCAN": -0.92, "PBEsol": -1.31}, {"member": "Ti_Mg, S = 1/2", "note": "the PAW file's error in its metal's a is large", "HSE06": -0.85, "DD-PBE0": -0.74, "r²SCAN": -0.91, "PBEsol": -1.46}, {"member": "V_Mg, S = 1", "HSE06": -0.77, "DD-PBE0": -0.71, "r²SCAN": -0.81, "PBEsol": -1.08}, {"member": "Zn_Mg, S = 1/2", "note": "its own record has a further note. The energy changes little in HSE06 as the spin is shared otherwise among its atoms, so a real centre may share it otherwise, or show an average.", "HSE06": 1.53, "DD-PBE0": 1.59, "r²SCAN": 1.02, "PBEsol": 0.62}, {"member": "Zr_Mg, S = 1/2", "note": "a small coupling of Zr is rough; the PAW file's error in its metal's a is large", "HSE06": 0.83, "DD-PBE0": 0.93, "r²SCAN": 0.74, "PBEsol": 0.17}, {"member": "v_Mg, S = 3/2", "HSE06": 2.18, "DD-PBE0": 2.1, "r²SCAN": 1.68, "PBEsol": 1.11}], "agreement": {"margin": 1.0, "all methods": {"on_each_member's_sign": {"agree": 13, "disagree": 1, "too_close_to_tell": 9}, "on_each_pair's_order": {"agree": 171, "disagree": 6, "too_close_to_tell": 76}}, "DD-PBE0 against HSE06": {"on_each_member's_sign": {"agree": 14, "disagree": 0, "too_close_to_tell": 9}, "on_each_pair's_order": {"agree": 190, "disagree": 0, "too_close_to_tell": 63}, "mean_difference": 0.125, "mean_absolute_difference_as_percent_of_the_mean_size": 6.0, "mean_absolute_difference_in_changes_between_members_as_percent_of_their_mean_size": 4.8}, "r²SCAN against HSE06": {"on_each_member's_sign": {"agree": 14, "disagree": 0, "too_close_to_tell": 9}, "on_each_pair's_order": {"agree": 185, "disagree": 0, "too_close_to_tell": 68}, "mean_difference": -0.229, "mean_absolute_difference_as_percent_of_the_mean_size": 10.3, "mean_absolute_difference_in_changes_between_members_as_percent_of_their_mean_size": 7.6}, "PBEsol against HSE06": {"on_each_member's_sign": {"agree": 13, "disagree": 0, "too_close_to_tell": 10}, "on_each_pair's_order": {"agree": 174, "disagree": 6, "too_close_to_tell": 73}, "mean_difference": -0.828, "mean_absolute_difference_as_percent_of_the_mean_size": 37.1, "mean_absolute_difference_in_changes_between_members_as_percent_of_their_mean_size": 24.6}}}, {"quantity": "the principal hyperfine coupling of ¹⁷O, for the shell and along the axis where it's largest in HSE06, in MHz", "methods_and_checks": ["These are calculated by DFT in VASP, in HSE06, a dielectric-dependent PBE0, r²SCAN and PBEsol, all at HSE06's static structure, with no spin–orbit coupling. Even in the hybrids, a small isotropic part can be off by tens of per cent or more for that reason, as each record's tests on radicals show. Each cell has one k-point. For the same spin density a coupling goes as 1/S. Against measured couplings, HSE06's median error in size was 7% for nuclei other than transition-metal guests' own, which passed our check, and 39% for those, which missed it: d³ and d⁵ ions were too small, and the d⁷ and d⁸ ions of Co, Ni and Cu too large."], "members": [{"member": "Ag_Mg, S = 1", "HSE06": -59.4, "DD-PBE0": -61.6, "r²SCAN": -62.6, "PBEsol": -52.2}, {"member": "Au_Mg, S = 1", "HSE06": -63.8, "DD-PBE0": -65.5, "r²SCAN": -67.6, "PBEsol": -58.4}, {"member": "Cd_Mg, S = 1/2", "HSE06": -89.1, "DD-PBE0": -96.9, "r²SCAN": -85.7, "PBEsol": -62.9}, {"member": "Cr_Mg, S = 3/2", "HSE06": 4.35, "DD-PBE0": 4.27, "r²SCAN": 2.14, "PBEsol": 4.78}, {"member": "Cu_Mg, S = 1", "note": "the PAW file's error in its metal's a is large", "HSE06": -48.5, "DD-PBE0": -49.2, "r²SCAN": -51.6, "PBEsol": -44.7}, {"member": "Fe_Mg, S = 5/2", "HSE06": -15.2, "DD-PBE0": -15.2, "r²SCAN": -17.2, "PBEsol": -14.6}, {"member": "Ge_Mg, S = 1/2", "note": "never the lowest charge", "HSE06": -122.0, "DD-PBE0": -126.0, "r²SCAN": -126.0, "PBEsol": -111.0}, {"member": "Hf_Mg, S = 1/2", "HSE06": -14.8, "DD-PBE0": -15.3, "r²SCAN": -21.1, "PBEsol": -22.6}, {"member": "Hg_Mg, S = 1/2", "HSE06": -101.0, "DD-PBE0": -107.0, "r²SCAN": -104.0, "PBEsol": -80.3}, {"member": "Li_Mg, S = 1", "note": "its own record has a further note. The energy changes little in HSE06 as the spin is shared otherwise among its atoms, so a real centre may share it otherwise, or show an average.", "HSE06": -97.5, "DD-PBE0": -109.0, "r²SCAN": -76.9, "PBEsol": -44.4}, {"member": "Mn_Mg, S = 2", "HSE06": -18.5, "DD-PBE0": -18.3, "r²SCAN": -21.4, "PBEsol": -19.5}, {"member": "Nb_Mg, S = 1", "note": "the PAW file's error in its metal's a is large", "HSE06": -7.31, "DD-PBE0": -7.41, "r²SCAN": -10.2, "PBEsol": -6.72}, {"member": "Ni_Mg, S = 1/2", "note": "the PAW file's error in its metal's a is large", "HSE06": -78.3, "DD-PBE0": -76.4, "r²SCAN": -87.4, "PBEsol": -84.0}, {"member": "Os_Mg, S = 1/2", "note": "the PAW file's error in its metal's a is large", "HSE06": -20.3, "DD-PBE0": -20.2, "r²SCAN": -25.4, "PBEsol": -20.2}, {"member": "Pb_Mg, S = 1/2", "HSE06": -114.0, "DD-PBE0": -118.0, "r²SCAN": -115.0, "PBEsol": -100.0}, {"member": "Pd_Mg, S = 1/2", "HSE06": -124.0, "DD-PBE0": -127.0, "r²SCAN": -132.0, "PBEsol": -118.0}, {"member": "Pt_Mg, S = 1/2", "note": "the PAW file's error in its metal's a is large", "HSE06": -153.0, "DD-PBE0": -155.0, "r²SCAN": -163.0, "PBEsol": -147.0}, {"member": "Re_Mg, S = 1", "HSE06": -7.51, "DD-PBE0": -7.47, "r²SCAN": -10.1, "PBEsol": -7.66}, {"member": "Sn_Mg, S = 1/2", "note": "never the lowest charge", "HSE06": -147.0, "DD-PBE0": -151.0, "r²SCAN": -148.0, "PBEsol": -133.0}, {"member": "Tc_Mg, S = 1", "HSE06": -6.52, "DD-PBE0": -6.32, "r²SCAN": -8.6, "PBEsol": -6.91}, {"member": "Ti_Mg, S = 1/2", "note": "the PAW file's error in its metal's a is large", "HSE06": -7.13, "DD-PBE0": -7.18, "r²SCAN": -10.9, "PBEsol": -6.77}, {"member": "V_Mg, S = 1", "HSE06": 4.36, "DD-PBE0": 4.04, "r²SCAN": 0.54, "PBEsol": 5.8}, {"member": "Zn_Mg, S = 1/2", "note": "its own record has a further note. The energy changes little in HSE06 as the spin is shared otherwise among its atoms, so a real centre may share it otherwise, or show an average.", "HSE06": -85.6, "DD-PBE0": -93.4, "r²SCAN": -80.7, "PBEsol": -53.7}, {"member": "Zr_Mg, S = 1/2", "note": "a small coupling of Zr is rough; the PAW file's error in its metal's a is large", "HSE06": -14.3, "DD-PBE0": -14.8, "r²SCAN": -20.0, "PBEsol": -12.6}, {"member": "v_Mg, S = 3/2", "HSE06": -91.6, "DD-PBE0": -99.3, "r²SCAN": -86.3, "PBEsol": -51.5}], "agreement": {"margin": 1.0, "all methods": {"on_each_member's_sign": {"agree": 24, "disagree": 0, "too_close_to_tell": 1}, "on_each_pair's_order": {"agree": 269, "disagree": 19, "too_close_to_tell": 12}}, "DD-PBE0 against HSE06": {"on_each_member's_sign": {"agree": 25, "disagree": 0}, "on_each_pair's_order": {"agree": 288, "disagree": 1, "too_close_to_tell": 11}, "mean_difference": -2.46, "mean_absolute_difference_as_percent_of_the_mean_size": 4.4, "mean_absolute_difference_in_changes_between_members_as_percent_of_their_mean_size": 6.2}, "r²SCAN against HSE06": {"on_each_member's_sign": {"agree": 24, "disagree": 0, "too_close_to_tell": 1}, "on_each_pair's_order": {"agree": 281, "disagree": 7, "too_close_to_tell": 12}, "mean_difference": -2.05, "mean_absolute_difference_as_percent_of_the_mean_size": 8.0, "mean_absolute_difference_in_changes_between_members_as_percent_of_their_mean_size": 9.6}, "PBEsol against HSE06": {"on_each_member's_sign": {"agree": 25, "disagree": 0}, "on_each_pair's_order": {"agree": 271, "disagree": 16, "too_close_to_tell": 13}, "mean_difference": 9.18, "mean_absolute_difference_as_percent_of_the_mean_size": 17.4, "mean_absolute_difference_in_changes_between_members_as_percent_of_their_mean_size": 25.7}}}]}